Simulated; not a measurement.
{"property": "segregation of a dopant, solute or vacancy to a planar fault", "host": "Ru", "host_structure": "hcp", "fault": "coherent twin boundary on (1 0 -1 1)", "guest": "Hf on a site of Ru", "series": ["Guests on sites of Ru at the coherent twin boundary on (1 0 -1 1) in hcp Ru"], "definition": "A segregation energy is that of the cell with the guest at a site, less that with it at the reference, 8.4 Å from the fault's middle. A negative one means that the fault binds the guest. The crystal is mirrored across the boundary.", "method": "r²SCAN in our DFT code, with plane waves and PAW, in a fixed periodic cell of 252 sites, in which the faults lie 19 Å apart and the guest 9.7 Å from its images. The learned potential PET-MAD, which knows no charge, relaxed 15 starts, with the guest or its neighbours pushed off each site. r²SCAN relaxed every atom, from each ideal site, keeping each start's symmetry. The plane waves faded out smoothly about a cutoff of 450 eV, with Gaussian smearing of 0.2 eV, and energies are taken to zero width. It was relaxed on 4×3×1 k-points, and its energy is on 7×6×1 (generalised). Our DFT code's search for lower electronic states ran on each final structure, on the coarser mesh, and included magnetic ones. PBEsol and RPBE repeated the main sites as single points on r²SCAN's structures, at 360 and 360 eV. The structures were scaled by 0.996 for PBEsol and 1.011 for RPBE, which brings the pure host to that functional's own volume. There is no spin–orbit coupling, and no vibration or temperature. Neighbours are listed out to 3.22 Å, or to 1.22 times the nearest one's distance if that is more.", "known_errors": "These segregation energies haven't been checked against measurements. Wider or longer cells, or denser k-meshes, moved the energies of ten substitutional solutes in nonmagnetic elemental metals by 0.005 eV (5%) on average, and at most by 0.02. Larger cells weren't tried in compounds. A search with three times the starts and no symmetry changed one of 13 cases drawn at random, none of them an interstitial, by over 0.01 eV. That was Ni in TiN, by 0.06, which can leave its site in several directions. A metal's expansion is an estimate, corrected by the finer mesh's stress and a guessed stiffness, and can differ by 0.05 Å from its relaxed structure's.", "doubts": ["Some of these results are doubtful; see the notes after them."], "segregation_energy_on_the_tighter_site_in_the_fault's_middle_plane_eV": {"r2SCAN": 0.268, "PBEsol": 0.272, "RPBE": 0.27}, "agreement": "The methods agree on the sign. They span 0.004, or 1% of their mean size.", "lowest_site_near_the_fault": {"height_ang": 0.0, "segregation_energy_eV": {"r2SCAN": -0.53, "PBEsol": -0.554, "RPBE": -0.511}}, "sites": [{"height_ang": 0.0, "segregation_energy_eV": {"r2SCAN": 0.268, "PBEsol": 0.272, "RPBE": 0.27}, "r2SCAN": {"without_the_guest": {"neighbours_ang": "2 Ru at 2.526, 4 Ru at 2.610, 2 Ru at 2.617, 1 Ru at 2.623, 2 Ru at 2.704", "bader_charge_e": 0.0}, "neighbours_ang": "2 Ru at 2.593, 2 Ru at 2.676, 5 Ru at 2.693, 2 Ru at 2.745", "move_off_the_site_ang": 0.0, "bader_charge_e": 1.56, "segregation_on_the_coarser_mesh_eV": 0.24}}, {"height_ang": 0.0, "segregation_energy_eV": {"r2SCAN": -0.53, "PBEsol": -0.554, "RPBE": -0.511}, "r2SCAN": {"without_the_guest": {"neighbours_ang": "2 Ru at 2.617, 1 Ru at 2.623, 2 Ru at 2.704, 4 Ru at 2.726, 4 Ru at 2.886", "bader_charge_e": 0.0}, "neighbours_ang": "2 Ru at 2.670, 1 Ru at 2.676, 2 Ru at 2.764, 4 Ru at 2.794, 4 Ru at 2.924", "move_off_the_site_ang": 0.01, "bader_charge_e": 1.64, "segregation_on_the_coarser_mesh_eV": -0.559}}, {"height_ang": -1.89, "segregation_energy_eV": {"r2SCAN": -0.063}, "r2SCAN": {"without_the_guest": {"neighbours_ang": "3 Ru at 2.609, 1 Ru at 2.675, 2 Ru at 2.685, 2 Ru at 2.704, 2 Ru at 2.716, 2 Ru at 2.726", "bader_charge_e": -0.01}, "neighbours_ang": "1 Ru at 2.641, 2 Ru at 2.691, 2 Ru at 2.731, 1 Ru at 2.741, 2 Ru at 2.762, 2 Ru at 2.784, 2 Ru at 2.796", "move_off_the_site_ang": 0.07, "bader_charge_e": 1.61, "segregation_on_the_coarser_mesh_eV": -0.093}}, {"height_ang": -8.07, "segregation_energy_eV": {"r2SCAN": 0.032}, "r2SCAN": {"without_the_guest": {"neighbours_ang": "6 Ru at 2.642, 6 Ru at 2.705", "bader_charge_e": 0.0}, "neighbours_ang": "5 Ru at 2.706, 1 Ru at 2.715, 4 Ru at 2.759, 2 Ru at 2.762", "move_off_the_site_ang": 0.0, "bader_charge_e": 1.61, "segregation_on_the_coarser_mesh_eV": 0.027}}, {"height_ang": -8.41, "role": "the reference", "stands_at_eV": 0.0, "r2SCAN": {"without_the_guest": {"neighbours_ang": "6 Ru at 2.643, 4 Ru at 2.702, 2 Ru at 2.705", "bader_charge_e": 0.0}, "neighbours_ang": "3 Ru at 2.705, 3 Ru at 2.712, 4 Ru at 2.756, 2 Ru at 2.763", "move_off_the_site_ang": 0.0, "bader_charge_e": 1.61}}], "relaxation_volume_at_the_reference_from_the_cell's_pressure_r2SCAN_ang3": 6.3, "clean_fault_r2SCAN": {"energy_mJ_per_m2": 589, "expansion_along_the_normal_ang": 0.06, "volume_for_each_site_ang3": 13.55}, "perfect_crystal_r2SCAN": {"space_group": "P6_3/mmc (194)", "unstrained_cell_to_which_the_indices_refer": {"a_ang": 2.704, "b_ang": 2.704, "c_ang": 4.263, "alpha": 90.0, "beta": 90.0, "gamma": 120.0}, "bulk_modulus_at_fixed_shape_and_sites_GPa": 338}, "structures_r2SCAN": {"about": "The atoms are those nearest the guest, in Å from it, with z along the fault's normal.", "cell_ang": [[0.0, -9.727, 0.0], [9.465, 4.864, 0.0], [0.0, 0.0, 37.078]], "at_a_height_of_0.0_ang": ["Hf 0.000 0.000 0.000", "Ru 0.000 -1.118 -2.339", "Ru 0.000 -1.118 2.339", "Ru 1.376 -2.294 0.000", "Ru -1.376 -2.294 0.000", "Ru 1.406 1.223 -1.945", "Ru 1.406 1.223 1.945", "Ru -1.406 1.223 -1.945", "Ru -1.406 1.223 1.945", "Ru 0.000 2.695 0.000", "Ru 2.745 -0.001 0.000", "Ru -2.745 -0.001 0.000", "Ru 2.696 -1.087 -2.280", "Ru 2.696 -1.087 2.280", "Ru -2.696 -1.087 -2.280", "Ru -2.696 -1.087 2.280", "Ru -2.695 2.603 0.000", "Ru 2.695 2.603 0.000", "Ru 0.000 -3.663 -1.874", "Ru 0.000 -3.663 1.874", "Ru 1.356 0.028 -4.314", "Ru 1.356 0.028 4.314", "Ru -1.356 0.028 -4.314", "Ru -1.356 0.028 4.314", "Ru 0.000 2.285 -3.973", "Ru 0.000 2.285 3.973", "Ru -1.353 3.783 -2.281", "Ru -1.353 3.783 2.281", "Ru 1.353 3.783 -2.281", "Ru 1.353 3.783 2.281"], "at_the_reference": ["Hf 0.000 0.000 0.000", "Ru 1.383 2.296 0.355", "Ru -1.383 2.296 0.355", "Ru 0.000 -2.683 0.346", "Ru -1.381 -1.530 -1.760", "Ru 1.381 -1.530 -1.760", "Ru 0.000 1.151 2.458", "Ru 2.756 -0.002 0.009", "Ru -2.756 -0.002 0.009", "Ru -1.385 -1.138 2.094", "Ru 1.385 -1.138 2.094", "Ru 1.372 1.147 -2.106", "Ru -1.372 1.147 -2.106", "Ru -2.693 -2.603 0.339", "Ru 2.693 -2.603 0.339", "Ru 0.000 3.363 -1.708", "Ru 2.695 1.122 2.396", "Ru -2.695 1.122 2.396", "Ru 0.000 -0.372 -3.761", "Ru 0.000 3.731 2.045", "Ru 0.000 -3.728 -2.053", "Ru -1.357 -3.749 2.401", "Ru 1.357 -3.749 2.401", "Ru 1.355 -0.001 4.457", "Ru 2.701 3.384 -1.718", "Ru -1.355 -0.001 4.457", "Ru -2.701 3.384 -1.718", "Ru 4.061 2.256 0.348", "Ru -4.061 2.256 0.348", "Ru -4.063 -1.500 -1.720"]}, "notes_on_the_results": {"doubts": ["r²SCAN in VASP gave no result, as its run crashed, or ran out of time or memory.", "The two farthest sites differ by 0.032 eV, or 6% of the largest energy near the fault, so the reference is that uncertain."]}, "run_times": ["r²SCAN relaxation of the perfect crystal, in our DFT code (2 atoms): 19 s on 8 vCPUs (AMD EPYC).", "a search of a boundary's structures on the learned potential PET-MAD (36 atoms): 39 s on 16 vCPUs (Intel Xeon).", "r²SCAN relaxation of a fault, with single points of it and of the perfect crystal, in our DFT code (36 atoms): 875 s on 16 vCPUs (AMD EPYC).", "a search of a guest's sites and forms on the learned potential PET-MAD (252 atoms): 53 s on 16 vCPUs (Intel Xeon).", "r²SCAN runs of the wide cell without a guest, in our DFT code, 2 runs (252 atoms): 425 to 3,319 s each on 16 vCPUs (AMD EPYC, Intel Xeon).", "r²SCAN relaxation and single point of a guest at one site, in our DFT code, 5 runs (252 atoms): 3,617 to 9,786 s each on 32 vCPUs (AMD EPYC 9755, Intel Xeon).", "PBEsol search for the perfect crystal's volume, in our DFT code (2 atoms): 7 s on 8 vCPUs (AMD EPYC).", "PBEsol single points on r²SCAN's structures, in our DFT code, 3 runs (252 atoms): 57 to 80 s each on one H100.", "RPBE search for the perfect crystal's volume, in our DFT code (2 atoms): 9 s on 8 vCPUs (AMD EPYC).", "RPBE single points on r²SCAN's structures, in our DFT code, 3 runs (252 atoms): 58 to 80 s each on one H100."]}